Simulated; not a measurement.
{"material": "Fdd2 Sr₃As₄(110) on P4/nmm AcOCl(001)", "family": "junctions of semiconductors and insulators", "design": {"substrate": "AcOCl", "film": "Sr3As4", "fit": 1}, "method": "One abrupt interface between two stoichiometric slabs in vacuum, at 0 K, with the film strained to the substrate. Indices are on the axes of each space group's standard setting. Each crystal was relaxed beforehand in r²SCAN+rVV10 in VASP. The learned potential PET-MAD ranked its faces and endings, and with D3 chose the arrangement, and but for magnetic metals and some other magnets set the film's thinning and inner displacements and each slab's far face, which DFT holds as they are. r²SCAN+rVV10 in our DFT code (PAW, 480 eV, dipole correction) relaxed up to 6 Å on each side of the interface, and the same atoms of each slab alone, for up to three pairs of endings. The values are those of the pair with the highest work of separation less the cost of its two cuts, which is the potential's less what the bare slabs gain in DFT. Band edges are those of the unstrained bulk crystals in HSE06, plus any spin–orbit shift from r²SCAN in VASP, lined up by the atoms' potentials in each slab's middle, and followed to the interface along any field there.", "check_against_measurements": {"summary": "The valence offsets were compared with published measurements on 103 pairs, whatever face was measured, and the conduction offsets on 40, many of them derived from measured gaps. They were 0.91 and 0.93 eV off (root mean square). Half of the valence offsets were within 0.38 eV, but 19 missed by over 1 eV, and the worst by 3.9 eV. Sorted afterwards, those with a face that is said to be made neutral by a partly filled plane, or with a warning of a field, did no better than predicting no change, and those with a gap of over 6 eV were about 1.2 eV off. The work and the dipole are unchecked. About a fifth of the library was added after this comparison: most of its magnets, ordered alloys and semimetals, every crystal of over 24 atoms, and those with Pr, Nd or a noble gas.", "properties": {"valence offset": {"bar": "missed, with a mean error in a change of 0.92 eV, against a bar of 0.35 and 1.76 for predicting no change", "least_change_taken_as_resolved": "0.95 eV"}, "conduction offset": {"bar": "missed, with a mean error in a change of 0.70 eV, against a bar of 0.35 and 1.42 for predicting no change", "least_change_taken_as_resolved": "0.95 eV"}}}, "known_limit": "Our DFT code often warns that a k-mesh, which is shifted off Γ, lacks the crystal's symmetry. For 107 bulk crystals with that warning, the HSE06 gaps were within 0.1 eV of VASP's. Its effect on the slabs is untested.", "warnings": ["Nothing tests how far the two crystals would react in time, or whether this interface could be grown. Other faces, endings or oxygen contents can give very different values."], "caution": "Some of these results are doubtful; see the notes after them.", "substrate": {"formula": "AcOCl", "space_group": "P4/nmm", "lattice_lengths_A": [4.239, 4.239, 7.088], "face": "(001)", "cells_in_the_ending": 1, "outer_planes_before_relaxing": "Cl, Ac at 1.3 Å, O₂ at 2.6 Å", "on_the_relaxed_bare_face": "each element's outermost atom lies at a depth of 0.0 Å for Cl, 1.4 Å for Ac and 2.7 Å for O", "hse06_gap_eV": 5.69, "r2scan_rvv10_gap_without_spin_orbit_coupling_eV": 4.69, "spin_orbit_coupling_included": true, "bare_ionisation_energy_eV": 7.68, "bare_electron_affinity_eV": 1.99}, "film": {"formula": "Sr3As4", "space_group": "Fdd2", "lattice_lengths_A": [14.872, 17.891, 5.984], "face": "(110)", "cells_in_the_ending": 1, "outer_planes_before_relaxing": "As, Sr₂ at 0.9 Å, As₃ at 1.8 Å, Sr₂ at 2.8 Å (the cut goes through a plane of As₂, and leaves it partly filled, with As)", "on_the_relaxed_bare_face": "each element's outermost atom lies at a depth of 0.0 Å for As and 0.8 Å for Sr", "note": "The lattice lengths are the unstrained crystal's, and the bare levels the strained film's.", "hse06_gap_eV": 1.13, "r2scan_rvv10_gap_without_spin_orbit_coupling_eV": 0.83, "spin_orbit_coupling_included": true, "bare_ionisation_energy_eV": 4.11, "bare_electron_affinity_eV": 2.98}, "fit": "1 cell of Sr₃As₄(110) on 4 of AcOCl(001), with [001] along [110], in 71.9 Å² and 128 atoms; the film is strained by +3.1% and +0.2% in the plane and −0.8% along its normal", "values": {"valence_offset_eV": 3.23, "conduction_offset_eV": -1.33, "work_of_separation_J_per_m2": 0.46, "shortest_distance_across_A": 2.89, "interface_dipole_eV": -0.34, "alignment": "straddling (type I), with the lower conduction edge in Sr₃As₄ and the higher valence edge in Sr₃As₄"}, "standard_errors": {}, "definitions": {"valence_offset_eV": "The film's valence edge less the substrate's.", "conduction_offset_eV": "The film's conduction edge less the substrate's.", "work_of_separation_J_per_m2": "The energy to part the interface into two relaxed slabs, with the film still strained.", "shortest_distance_across_A": "The shortest distance between an atom of the substrate and one of the film.", "interface_dipole_eV": "How far joining raises the film's levels against the substrate's, from where a common vacuum level puts them."}, "search": ["the learned potential PET-MAD, with D3's dispersion, relaxed 32 placings, and has a work of separation of 0.65 J/m² for this one", "AcOCl ends, before relaxing and in one cell of its face, in Cl, Ac at 1.3 Å, O₂ at 2.6 Å", "Sr₃As₄ ends, before relaxing and in one cell of its face, in As, Sr₂ at 0.9 Å, As₃ at 1.8 Å, Sr₂ at 2.8 Å (the cut goes through a plane of As₂, and leaves it partly filled, with As)"], "other_endings": [], "bonding": "shortest distance across 2.89 Å (Sr–Cl, the film's atom first); contacts within 1.17 times their covalent radii and 0.7 Å of both atoms' shortest: Sr–Cl 2.8 per nm² at 2.89 Å, As–Ac 1.4 per nm² at 3.33 Å", "structure": {"cell_A": [[4.239, 4.239, 0.0], [-8.478, 8.478, 0.0], [0.0, 0.0, 57.6]], "symbols": "Cl Ac O O Ac Cl Cl Ac O O Ac Cl Cl Ac O O Ac Cl Cl Ac O O Ac Cl Cl Ac O O Ac Cl Cl Ac O O Ac Cl Cl Ac O O Ac Cl Cl Ac O O Ac Cl Cl Ac O O Ac Cl Cl Ac O O Ac Cl Cl Ac O O Ac Cl Cl Ac O O Ac Cl As Sr Sr As As As Sr Sr As As As Sr Sr As As Sr Sr As As As Sr Sr As As As Sr Sr As As Sr Sr As As As Sr Sr As As As Sr Sr As As Sr Sr As As As Sr Sr As As As Sr Sr As", "substrate_atoms": 72, "positions_from_the_learned_potential_A": [[-2.13, 4.25, 7.13], [-4.24, 6.36, 8.49], [-4.23, 4.24, 9.75], [-2.12, 6.36, 9.75], [-2.12, 4.24, 11.01], [-4.24, 6.36, 12.31], [-2.12, 4.24, 14.18], [-4.24, 6.36, 15.52], [-4.24, 4.24, 16.79], [-2.12, 6.36, 16.79], [-2.12, 4.24, 18.06], [-4.24, 6.36, 19.4], [-2.12, 4.24, 21.27], [-4.24, 6.33, 22.65], [-4.2, 4.21, 23.83], [-2.11, 6.33, 23.87], [-2.1, 4.25, 25.18], [-4.34, 6.15, 26.3], [-2.13, 8.49, 7.13], [-4.24, 10.6, 8.49], [-4.23, 8.48, 9.75], [-6.36, 6.36, 9.75], [-2.12, 8.48, 11.01], [-4.24, 10.6, 12.31], [-2.12, 8.48, 14.18], [-4.24, 10.6, 15.52], [-4.24, 8.48, 16.79], [-2.12, 10.6, 16.79], [-2.12, 8.48, 18.06], [-4.24, 10.6, 19.4], [-2.12, 8.48, 21.27], [-4.25, 10.6, 22.59], [-4.26, 8.48, 23.87], [-2.15, 10.61, 23.84], [-2.15, 8.46, 25.16], [-4.36, 10.87, 26.4], [-6.37, 8.49, 7.13], [0.0, 2.12, 8.49], [-8.47, 8.48, 9.75], [2.12, 2.12, 9.75], [-6.36, 8.48, 11.01], [0.0, 2.12, 12.31], [-6.36, 8.48, 14.18], [0.0, 2.12, 15.52], [0.0, 0.0, 16.79], [2.12, 2.12, 16.79], [-6.36, 8.48, 18.06], [0.0, 2.12, 19.4], [-6.36, 8.48, 21.27], [-0.01, 2.13, 22.61], [-8.47, 8.48, 23.81], [-6.36, 10.6, 23.84], [-6.36, 8.47, 25.1], [0.04, 2.0, 26.46], [2.11, 4.25, 7.13], [0.0, 6.36, 8.49], [0.01, 4.24, 9.75], [-2.12, 2.12, 9.75], [2.12, 4.24, 11.01], [0.0, 6.36, 12.31], [2.12, 4.24, 14.18], [0.0, 6.36, 15.52], [0.0, 4.24, 16.79], [2.12, 6.36, 16.79], [2.12, 4.24, 18.06], [0.0, 6.36, 19.4], [2.12, 4.24, 21.27], [0.0, 6.37, 22.63], [0.01, 4.24, 23.88], [-2.1, 2.13, 23.86], [2.12, 4.26, 25.13], [0.12, 6.37, 26.34], [-2.61, 3.63, 50.47], [-3.68, 6.44, 49.61], [-0.64, 1.48, 49.49], [-6.78, 7.67, 48.91], [-2.2, 9.43, 48.81], [-1.2, 4.5, 48.69], [-4.99, 10.15, 47.65], [0.21, 7.13, 47.8], [-2.49, 5.58, 46.79], [2.44, 4.56, 46.96], [-7.76, 8.71, 46.8], [-5.63, 6.3, 45.92], [-0.42, 3.18, 45.85], [-3.41, 4.14, 45.01], [-4.07, 9.04, 44.88], [3.43, 3.6, 44.01], [-1.89, 6.81, 43.97], [0.48, 4.68, 43.12], [0.67, 2.2, 43.06], [-2.66, 9.93, 43.05], [-2.21, 3.1, 42.1], [-5.39, 8.39, 42.11], [-3.88, 11.13, 41.16], [-3.14, 5.98, 41.15], [-0.66, 5.79, 41.1], [1.5, 3.42, 40.24], [-1.73, 8.72, 40.2], [-4.76, 9.73, 39.34], [-1.17, 1.91, 39.21], [-2.16, 4.94, 38.34], [-7.48, 8.16, 38.3], [-5.11, 6.02, 37.44], [-0.67, 7.78, 37.39], [0.23, 2.79, 37.38], [-3.55, 8.69, 36.43], [1.75, 5.5, 36.43], [-0.98, 4.0, 35.49], [-4.49, 11.56, 35.48], [-6.24, 7.13, 35.43], [-4.09, 4.76, 34.56], [1.16, 1.59, 34.52], [-1.86, 2.59, 33.66], [-2.5, 7.46, 33.6], [-3.49, 10.46, 32.73], [-0.34, 5.23, 32.6], [2.05, 3.14, 31.74], [-6.35, 9.1, 31.6], [-1.07, 8.37, 31.8], [-0.72, 1.68, 30.85], [-3.76, 6.84, 30.84], [-2.11, 9.68, 29.91], [-1.43, 4.42, 29.53], [1.08, 4.14, 29.59], [-5.07, 10.32, 29.16], [-0.11, 7.2, 29.09], [-3.01, 8.12, 28.24]], "relaxed_positions_A": [[-2.13, 4.25, 7.13], [-4.24, 6.36, 8.49], [-4.23, 4.24, 9.75], [-2.12, 6.36, 9.75], [-2.12, 4.24, 11.01], [-4.24, 6.36, 12.31], [-2.12, 4.24, 14.18], [-4.24, 6.36, 15.52], [-4.24, 4.24, 16.79], [-2.12, 6.36, 16.79], [-2.12, 4.24, 18.06], [-4.24, 6.36, 19.4], [-2.12, 4.24, 21.27], [-4.25, 6.34, 22.65], [-4.23, 4.21, 23.86], [-2.12, 6.33, 23.89], [-2.12, 4.23, 25.14], [-4.31, 6.13, 26.41], [-2.13, 8.49, 7.13], [-4.24, 10.6, 8.49], [-4.23, 8.48, 9.75], [-6.36, 6.36, 9.75], [-2.12, 8.48, 11.01], [-4.24, 10.6, 12.31], [-2.12, 8.48, 14.18], [-4.24, 10.6, 15.52], [-4.24, 8.48, 16.79], [-2.12, 10.6, 16.79], [-2.12, 8.48, 18.06], [-4.24, 10.6, 19.4], [-2.12, 8.48, 21.27], [-4.24, 10.58, 22.59], [-4.26, 8.48, 23.9], [-2.16, 10.59, 23.88], [-2.14, 8.45, 25.19], [-4.4, 10.87, 26.5], [-6.37, 8.49, 7.13], [0.0, 2.12, 8.49], [-8.47, 8.48, 9.75], [2.12, 2.12, 9.75], [-6.36, 8.48, 11.01], [0.0, 2.12, 12.31], [-6.36, 8.48, 14.18], [0.0, 2.12, 15.52], [0.0, 0.0, 16.79], [2.12, 2.12, 16.79], [-6.36, 8.48, 18.06], [0.0, 2.12, 19.4], [-6.36, 8.48, 21.27], [-0.0, 2.12, 22.58], [-8.48, 8.48, 23.83], [-6.37, 10.59, 23.85], [-6.38, 8.47, 25.1], [0.08, 2.01, 26.59], [2.11, 4.25, 7.13], [0.0, 6.36, 8.49], [0.01, 4.24, 9.75], [-2.12, 2.12, 9.75], [2.12, 4.24, 11.01], [0.0, 6.36, 12.31], [2.12, 4.24, 14.18], [0.0, 6.36, 15.52], [0.0, 4.24, 16.79], [2.12, 6.36, 16.79], [2.12, 4.24, 18.06], [0.0, 6.36, 19.4], [2.12, 4.24, 21.27], [-0.01, 6.36, 22.6], [-0.01, 4.24, 23.87], [-2.11, 2.13, 23.86], [2.11, 4.25, 25.1], [0.12, 6.34, 26.46], [-2.55, 3.65, 50.66], [-3.62, 6.47, 49.8], [-0.58, 1.5, 49.68], [-6.72, 7.69, 49.1], [-2.14, 9.45, 49.0], [-1.13, 4.52, 48.88], [-4.93, 10.18, 47.84], [0.27, 7.16, 47.98], [-2.43, 5.61, 46.98], [2.5, 4.59, 47.15], [-7.7, 8.73, 46.99], [-5.57, 6.33, 46.1], [-0.35, 3.21, 46.04], [-3.35, 4.17, 45.2], [-4.01, 9.07, 45.07], [3.49, 3.62, 44.2], [-1.83, 6.84, 44.16], [0.54, 4.7, 43.3], [0.73, 2.23, 43.25], [-2.6, 9.95, 43.24], [-2.15, 3.13, 42.29], [-5.33, 8.42, 42.3], [-3.81, 11.16, 41.35], [-3.08, 6.0, 41.34], [-0.59, 5.82, 41.29], [1.56, 3.45, 40.43], [-1.67, 8.75, 40.39], [-4.7, 9.75, 39.52], [-1.11, 1.93, 39.4], [-2.1, 4.97, 38.53], [-7.41, 8.18, 38.49], [-5.05, 6.05, 37.63], [-0.61, 7.81, 37.58], [0.29, 2.82, 37.56], [-3.49, 8.71, 36.62], [1.81, 5.53, 36.62], [-0.92, 4.02, 35.68], [-4.43, 11.59, 35.67], [-6.18, 7.16, 35.62], [-4.02, 4.79, 34.75], [1.22, 1.62, 34.71], [-1.8, 2.62, 33.85], [-2.45, 7.49, 33.81], [-3.42, 10.5, 32.89], [-0.3, 5.3, 32.8], [2.09, 3.17, 31.94], [-6.3, 9.12, 31.76], [-1.05, 8.43, 31.99], [-0.67, 1.71, 31.01], [-3.7, 6.88, 31.02], [-2.07, 9.73, 30.05], [-1.42, 4.5, 29.86], [1.05, 4.2, 29.85], [-5.08, 10.34, 29.26], [-0.11, 7.26, 29.19], [-2.98, 8.2, 28.41]], "largest_force_eV_per_A": 0.052}, "notes_on_the_results": {"warnings": ["Sr₃As₄'s bare levels, and so the dipole, are those of its partly filled plane, and may be far from a real surface's. So may the line-up, where the crystals hardly bond."]}, "run_times": ["structure search with the learned potential PET-MAD and D3 (128 atoms): 122 s on 16 vCPUs (AMD EPYC).", "r²SCAN+rVV10 potentials and edges of a bulk crystal in our DFT code (6 atoms): 10 s on 16 vCPUs (AMD EPYC).", "HSE06 band edges of a bulk crystal in our DFT code (6 atoms): 66 s on 16 vCPUs (AMD EPYC).", "r²SCAN+rVV10 potentials and edges of a bulk crystal in our DFT code (14 atoms): 22 s on 16 vCPUs (AMD EPYC).", "HSE06 band edges of a bulk crystal in our DFT code (14 atoms): 25 s on 16 vCPUs (AMD EPYC).", "r²SCAN+rVV10 relaxation of a slab in our DFT code, 3 runs (72 to 128 atoms): 374 to 3,723 s each on 16 vCPUs (Intel Xeon).", "r²SCAN+rVV10 single point of a slab in our DFT code, 2 runs (72 to 128 atoms): 141 to 1,281 s each on 16 vCPUs (Intel Xeon).", "r²SCAN+rVV10 relaxation of a slab in our DFT code (56 atoms): 163 s on 16 vCPUs (Intel Xeon).", "r²SCAN+rVV10 single point of a slab in our DFT code (56 atoms): 77 s on 16 vCPUs (Intel Xeon)."]}